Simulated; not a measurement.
{"formula": "Rb3Ru2Br9", "space_group": "P6_3/mmc", "property": "orbital make-up of the electronic states", "method": {"name": "r²SCAN+rVV10, with Löwdin's projections of the states", "program": "our DFT code", "known_error": "In our tests on 61 crystals, our DFT code and VASP agreed within 0.05 eV on a centre and 1 point on a share nine times in ten, but another choice of orbitals often changes a share by 10 to 60% of itself, and typically moves a centre by 0.1 eV, or by 0.3 for an early metal's d and 0.7 for a metal's p."}, "notes": ["Our DFT code projects the states on free atoms' orbitals, made orthogonal by Löwdin's method, and our own script averages over energy, so counts and shares are approximate.", "A shell's centre is the mean energy of the middle 80% of its filled states, over all its element's atoms, and its marks are the means around their 10% and 90% points. Its count includes its share of the bonds, so a formally empty shell has one too.", "Energies are from the valence-band top, and states are counted down to −12 eV, or −17 for Rb 4p and Br 4p. A shell may have gaps between its marks, so its centre is a mean and needn't be a level. Weight in a distant band can pull a mark far out, and the centre too.", "The shares of the highest filled and the lowest empty state are means over any states that are degenerate with them. Those within 0.3 eV can differ, since a flatter band nearby can outweigh that state.", "The rest of the states lies in shells that aren't named, such as most elements' outer s, or in no orbital, as between the atoms. Most metals' empty p shells aren't projected on, so their neighbours' counts and shares take in part of that weight.", "These states are calculated without spin–orbit coupling, which would split Br 4p and Rb 4p."], "caution": "The crystal's structure or ground state is in some doubt; see the notes after the results.", "structure": {"cell": {"a": 7.338, "c": 17.814}, "sites": [["Rb", "2b", 0, 0, 0.25], ["Rb", "4f", "1/3", "2/3", 0.069], ["Ru", "4f", "1/3", "2/3", 0.6741], ["Br", "6h", 0.4995, -0.001, 0.25], ["Br", "12k", 0.1736, 0.3472, 0.5922]], "relaxed_in": "r²SCAN+rVV10", "starting_structure": "a guess, made by putting other elements into another crystal's structure, and relaxing or resizing it with learned potentials"}, "values": {"filled_shells": {"Rb 4p": {"electrons_per_atom": 6.0, "centre_eV": -10.14, "lower_mark_eV": -10.2, "upper_mark_eV": -10.1}, "Ru 4d": {"electrons_per_atom": 6.8, "centre_eV": -2.19, "lower_mark_eV": -4.7, "upper_mark_eV": -0.1}, "Br 4p": {"electrons_per_atom": 5.4, "centre_eV": -2.59, "lower_mark_eV": -4.6, "upper_mark_eV": -0.9}}, "shares_within_0.3_eV_of_the_valence_band_top_percent": {"Ru 4d": 68, "Br 4p": 31, "the rest": 1}, "shares_within_0.3_eV_of_the_conduction_band_bottom_percent": {"Ru 4d": 75, "Br 4p": 23, "the rest": 2}, "shares_of_the_highest_filled_state_percent": {"Ru 4d": 67, "Br 4p": 32, "the rest": 1}, "shares_of_the_lowest_empty_state_percent": {"Ru 4d": 77, "Br 4p": 21, "the rest": 2}}, "ground_state": {"method": "r²SCAN+rVV10", "program": "our DFT code", "energy_above_hull_meV_per_atom": 0, "magnetic_order": "none"}, "notes_on_the_results": {"notes": ["The highest energy at which Rb 4p holds most of the states is −10.06 eV, and the next band begins 4.25 eV above that.", "The remaining notes are on the crystal's structure and ground state.", "In r²SCAN+rVV10, a gap as narrow as this crystal's is often half the real one, or less."]}, "run_times": {"this_property": ["Our DFT code, r²SCAN+rVV10 single point with density of states (28 atoms, 75 k-points, 324-point k-mesh for the density of states): 51 s on 16 vCPUs (Intel Xeon)."]}}